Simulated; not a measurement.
{"film": "amorphous In–Ga–Zn oxide (In:Ga:Zn = 1:1:4)", "defect": "an added O₂ molecule", "series": "O₂ molecules in amorphous In–Ga–Zn oxide (In:Ga:Zn = 1:1:4), from site to site", "method": "Plane-wave PAW DFT in our DFT code, at the one k-point (¼, ¼, ¼) and at the film's own fixed lattice. r²SCAN found the structures, with the middle of a smooth cutoff at 330 eV in the searches and then at 540 eV. HSE06, DD-PBE0 and HISS are single points at those structures, at 510 eV. DD-PBE0 has 1/ε∞ = 0.272 of exact exchange, by the film's calculated ε∞, and HISS is a double range-separated hybrid. An even number of electrons was relaxed without spin, and then tested for a lower magnetic state in r²SCAN, but not in the hybrids. \"HSE06, relaxed\" is no single point, but has each structure converged again in HSE06. At each charge DFT relaxed starting structures about the site. Where a first round of those gave a form of the wanted sort, with an even number of electrons, a learned potential proposed more. The lowest form of that sort was taken, which needn't be the lowest in the cell. Where hops were searched, it then settled, step by step, into any lower minimum that it reaches with its charge kept, either over less than 0.2 eV or, if that minimum is no hop away, by a way no higher than its lowest hop. The film wasn't annealed about it. The two added O stay bonded: as a molecule at 0, a superoxide at −1 and a peroxide at −2. Unlike other even forms, the molecule was relaxed with spin, as a triplet, and has to keep at least 1.4 of its spin of 2 on its own atoms. Two separate added O may lie lower, and so may the charge −4, as two oxide ions. The first starts lay within about 3.5 Å of the chosen O, and were followed wherever they relaxed to. No dispersion correction was added, which would lower a molecule's energy in the film. Its turning and rattling are treated as harmonic vibrations, which is crude in a wide void. A hop moves the defect by over 1.5 Å, or changes which anions are bonded to each other. It keeps its charge all the way, and in r²SCAN has a barrier back of at least 0.15 eV. Ways on which the charge leaves for a band weren't aimed at, and don't count. A hop may only cross the void that it's in, and leaving that can take several times as much, so the lowest doesn't show how mobile it is. It starts beside its cell's widest void, so the barriers to leaving that are probably higher than those between narrower places. Only the triplet's moves to other voids were aimed at, and at most sites only to those in which the molecule has at least 1.6 of its spin. That shuts out narrow voids, and any where it shares its spin with the film's O. A way counts if it keeps 1.4 at every minimum, though it may have less at a saddle. Splitting, or bonding to the film's O as a singlet, may be easier. A hop's barrier is r²SCAN's highest saddle over the start, with no zero-point energy or correction for images. Where it has several, those within 0.1 eV of that one were tested too, and some lower ones, as where its prefactor is large. Its rate adds the waiting time over any of them that lengthens the wait by a quarter or more in some method. An untested one may still be the slowest. A rate is along that one way, and counts no time in any minimum but the start. A hop's end may fall further. A single hop may be undone, so these aren't the activation energies of diffusion. Climbing-image nudged elastic bands (NEBs) ran towards the likeliest neighbouring minima. A saddle was sought at each hump, and any that converged was relaxed down both sides, until saddles, or NEBs with no hump, joined the two ends, or a few rounds had run. The lowest hops found are given, with each sort of end in turn. Rates are from harmonic transition-state theory with quantum modes and no thermal expansion, times Skodje and Truhlar's tunnelling factor for a parabolic barrier. A prefactor is one saddle's rate divided by exp(−barrier/kT), so it includes the zero-point energy, which the barrier leaves out. Every method's rate has r²SCAN's prefactor, in which any other mode within 15 cm⁻¹ of zero counts as 15. The modes are the whole cell's, at the lower cutoff. Structures and charges are r²SCAN's. A way that was still unjoined after a few rounds of NEBs was dropped, unless those put it under every joined hop, in which case more were run. In, Ga and Zn count as bonded to O, F or N within 2.65, 2.35 and 2.5 Å, and to Cl within 0.35 more. Two anions are bonded within 2.1 Å, or 2.3 with Cl. A metal's count of O leaves out an added O₂. Its bond to O is broken or made if it passes that length by 0.15 Å on both sides.", "film's_making": "The film is modelled by 6 cubic, periodic and stoichiometric cells of 156 atoms, with no surface and no hydrogen of their own. A learned potential cooled each from a melt, at 10 K/ps from 1,900 to 700 K, at no pressure. 2 more of this film's cells were dropped for beginning to crystallise. r²SCAN relaxed the cells to zero pressure, though a cube keeps a shear stress of about 1 GPa, and aged them: it put a vacancy (neutral, and +2) or a proton at each O, or a hydride beside each metal atom, relaxed, undid that and relaxed again, and kept any form that was over 0.04 eV lower with no O–O or metal–metal bond. A wider search can still find lower ones. A sputtered or ALD film isn't made so, and its structure may differ.", "known_errors": "At 14 sites of seven such defects in two compositions, r²SCAN's search was repeated with about twice the starts and paths. Two, of F and Cl in an O's place, found lower starts and hadn't ended. Of the others' 14 lowest barriers, eight stayed within 0.05 eV, and six fell, by 3 to 23%, so a lower hop is often missed. Converged again in cells four times as large, in r²SCAN at the lower cutoff, 13 barriers moved by 0.06 eV (root mean square; 4% of their mean), and one of them by about 20%. Another, which moves 26 atoms, didn't converge there. At the same structures, 94 r²SCAN barriers, none of them O₂'s, differed in VASP by 0.05 eV (root mean square; 4% of their mean), and the oxide ion's by 9%. Against the RPA at the same structures, 131 barriers of F, Cl, N₂ and the oxide ion differed by 8% in r²SCAN, 4% in HSE06, 5% in DD-PBE0 and 14% in HISS (root mean squares, over their mean of 1.3 eV). These defects' prefactors weren't tested, and nor was the harmonic approximation.", "lab_check": "We know of no measured barrier or rate that is surely this defect's, so these values are unchecked.", "cell": {"atoms": "In12 Ga12 Zn48 O84", "side_Å": 12.52, "film's_density_g/cm³": 5.7}, "site": "cell 4, site 113, an O that was chosen beside its cell's widest void, though its defect then led to a lower form of the cell", "charges": [{"charge": "0", "start": {"it_is": "a triplet O₂ molecule", "bonds": ["O–O at 1.221 Å"], "its_anions": [{"atom": "O", "its_metals_(and_how_many_O_each_has)": "none", "Bader_charge_e": -0.13, "spin": 0.82}, {"atom": "O", "its_metals_(and_how_many_O_each_has)": "Zn at 2.30 Å (4 O)", "Bader_charge_e": -0.07, "spin": 0.9}]}, "other_charges'_lowest_forms,_with_electrons_at_the_conduction_edge": {"−1": {"away_Å": 0.8, "over_this_start,_with_that_move_but_no_barrier_eV": {"r²SCAN": -0.48, "HSE06": -0.73, "DD-PBE0": -1.11, "HISS": -1.03, "HSE06, relaxed": -0.73}}, "−2": {"away_Å": 2.8, "over_this_start,_with_that_move_but_no_barrier_eV": {"r²SCAN": -0.67, "HSE06": -1.16, "DD-PBE0": -1.94, "HISS": -1.93, "HSE06, relaxed": -1.19}}}, "search": "12 relaxations at neighbouring places, 10 NEBs and 7 saddles, some of which may be the same", "hops": [{"hop": "O₂ moves to another place", "its_move_Å": 1.6, "saddles_on_the_way": 1, "film's_change": {"furthest_move": "O by 1.75 Å", "move_over_0.5_Å": "5 O and 2 Zn", "bonds_broken": "3 Zn–O", "bonds_made": "2 Zn–O"}, "saddle": {"its_unstable_mode_moves_most": "O", "bonds": ["O–O at 1.218 Å"], "its_anions": [{"atom": "O", "its_metals_(and_how_many_O_each_has)": "none", "Bader_charge_e": -0.12, "spin": 0.84}, {"atom": "O", "its_metals_(and_how_many_O_each_has)": "Zn at 2.38 Å (4 O)", "Bader_charge_e": -0.05, "spin": 0.92}], "moving_O's_metals": "In at 1.99 Å (4 O), In at 2.01 Å (4 O)", "atoms_within_3.5_Å_of_the_moving_O_xyz": "O 0.00 0.00 0.00; In 1.77 -0.86 -0.30; In -1.02 0.67 -1.60; O -0.16 -1.51 2.05; O -1.50 2.40 -0.57; Zn -0.15 2.86 0.72; O 1.00 -1.88 2.11; O 1.16 0.89 2.70; O -2.06 -0.99 -2.25; Zn -2.79 -1.73 0.13; O 1.50 -2.92 -0.37; O 2.71 -0.22 -2.02; O 0.11 1.46 -3.12", "imaginary_wavenumber_cm⁻¹": 90}, "end": {"it_is": "a triplet O₂ molecule", "bonds": ["O–O at 1.219 Å"], "its_anions": [{"atom": "O", "its_metals_(and_how_many_O_each_has)": "Zn at 2.38 Å (3 O)", "Bader_charge_e": -0.11, "spin": 0.87}, {"atom": "O", "its_metals_(and_how_many_O_each_has)": "none", "Bader_charge_e": -0.06, "spin": 0.9}]}, "end_over_the_start_eV": {"r²SCAN": 0.02, "HSE06": -0.06, "DD-PBE0": -0.06, "HISS": -0.1, "HSE06, relaxed": -0.05}, "barrier_eV": {"r²SCAN": 0.49, "HSE06": 0.39, "DD-PBE0": 0.38, "HISS": 0.33, "HSE06, relaxed": 0.4}, "barrier's_range_across_methods": {"eV": 0.16, "percent_of_their_mean": 40}, "zero-point_change_eV": 0.02, "rates": {"100 °C": {"prefactor_THz": 5.5, "log10_of_the_rate_per_second": {"r²SCAN": 6.2, "HSE06": 7.5, "DD-PBE0": 7.6, "HISS": 8.3, "HSE06, relaxed": 7.4}, "range_in_decades": 2.1}, "250 °C": {"prefactor_THz": 6.5, "log10_of_the_rate_per_second": {"r²SCAN": 8.1, "HSE06": 9.1, "DD-PBE0": 9.2, "HISS": 9.6, "HSE06, relaxed": 9.0}, "range_in_decades": 1.5}, "400 °C": {"prefactor_THz": 6.9, "log10_of_the_rate_per_second": {"r²SCAN": 9.2, "HSE06": 9.9, "DD-PBE0": 10.0, "HISS": 10.4, "HSE06, relaxed": 9.9}, "range_in_decades": 1.2}}}], "notes": ["r²SCAN's search also met a minimum 0.23 eV under the start, with the defect 4.5 Å away and 5 of the atoms moved by over 0.5 Å.", "In r²SCAN, HSE06, DD-PBE0, HISS and relaxed HSE06, another charge's lowest form lies under the top of every hop that was found, so it may sooner change its charge in a film that has free electrons. Doing so in place may take more."]}], "note_on_the_runs": "A run of rough relaxations has up to four, with the time of all and the steps of the longest.", "run_times": ["rough r²SCAN relaxations of a search, in our DFT code, 3 runs (158 atoms): 820 to 2,520 s each on 8 vCPUs (AMD EPYC, Intel Xeon).", "rough r²SCAN bands, with their saddles and descents, in our DFT code, 10 runs (158 atoms): 431 to 7,903 s each on 8 vCPUs (AMD EPYC, AMD EPYC 9755, Intel Xeon).", "r²SCAN saddle search and single point, in our DFT code (158 atoms): 988 s on 16 vCPUs (Intel Xeon).", "single points in HSE06, DD-PBE0, HISS, with the search for lower states, in our DFT code, 2 runs (158 atoms): 210 s each on one H100.", "HSE06 saddle search and single point, in our DFT code (158 atoms): 101 s on one H100.", "r²SCAN relaxation and single point, in our DFT code (158 atoms): 840 s on 16 vCPUs (Intel Xeon).", "HSE06 relaxation and single point, in our DFT code (158 atoms): 101 s on one H100.", "the whole cell's rough r²SCAN force constants, by finite differences, in our DFT code, 2 runs (158 atoms): 257 to 284 s each on one H100."]}